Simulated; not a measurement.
{"series": "Ru clusters on bare α-Al₂O₃(0001)", "what_changes": "the number of atoms", "about": "These values are gathered from the members' own records, and the series may have further members that aren't given here. A pair of members is compared in the methods that have both. The methods disagree on it if two put it in opposite orders, each by more than any stated margin, and it's otherwise too close to tell if one is within that margin. Signs are counted likewise. A percentage is null where the mean size is within the margin. Agreement between methods doesn't show that they're right.", "quantities": [{"quantity": "binding of the last atom, against a lone adatom, in eV", "methods_and_checks": ["Slab DFT in our DFT code, on the lowest flat and heaped clusters that a search with learned potentials and DFT found. Each semilocal method relaxed those, and any hybrid's or VASP's values are single points. A positive binding is a gain. One that breaks or much stretches a bond of the slab counts as reacted, and is used only where no other was found, or where most clusters react. A cluster is heaped if an atom sits on top of others, or stands over 1.2 Å above one and clearly further from the slab, so an upright one counts. Any other is called flat, and can be tilted, puckered or even three-dimensional. Either may be a saddle. This method missed our own marks against measurements. In r²SCAN+rVV10, dimers' binding on metals had a median error of 47% (0.09 eV; always guessing the measured median gives 34%), too strong in 6 of 14, with the right sign in 10 of 11 changes over 0.1 eV. Lone atoms' binding, nearly all on metals, had a median error of 26% (0.53 eV; always guessing the measured median gives 15%), too strong in 21 of 26, with the right sign in 48 of 62 changes over 0.1 eV. Whether the flat cluster of six is the lower gave the observed wetting in 50 of 59 pairs, and wrongly said 'wets' in 9 and 'does not wet' in 0, while guessing that metals alone are wetted gets 50. No nitride, silica or passivated face was among these. The search can miss a form's lowest cluster, and the slab, its mesh or a sheet's cell can be too small. A search of twice the effort from another seed, on 25 random pairs whose surface mostly stays intact, ended over 0.1 eV lower for 8 of 129 structures and as much higher for 1 (by at most 1.2 eV, or 11% of that one's binding against free atoms). It found 6 forms that the first hadn't, and missed 3. With a denser mesh (and a metal one layer thicker) or a wider sheet, the binding per atom of 12 clusters of four against free atoms moved by at most 0.09 eV (2%). Heaped less flat moved by at most 0.11 eV (10% of its mean size), but for one case whose new search missed the lowest heap, by 2.0 eV."], "members": [{"member": "2 atoms", "note": "Its flat form's atoms differ in height by 1.5 Å, so that form isn't a level layer.", "r²SCAN+rVV10": 2.4, "PBEsol": 3.27, "rev-vdW-DF2": 2.96, "HSE06+D3(BJ)": 1.9}, {"member": "3 atoms", "note": "Its flat form's atoms differ in height by 1.3 Å, so that form isn't a level layer.", "r²SCAN+rVV10": 2.71, "PBEsol": 2.91, "rev-vdW-DF2": 2.59}, {"member": "4 atoms", "note": "Its flat form's atoms differ in height by 1.4 Å, so that form isn't a level layer. Its own record lists doubts.", "r²SCAN+rVV10": 3.14, "PBEsol": 3.95, "rev-vdW-DF2": 3.56}, {"member": "5 atoms", "note": "Its flat form's atoms differ in height by 1.5 Å, so that form isn't a level layer. Its own record lists doubts.", "r²SCAN+rVV10": 2.69, "PBEsol": 3.79, "rev-vdW-DF2": 3.46}, {"member": "6 atoms", "note": "Its flat form's atoms differ in height by 1.6 Å, so that form isn't a level layer. Its own record lists doubts.", "r²SCAN+rVV10": 3.29, "PBEsol": 3.43, "rev-vdW-DF2": 3.16}], "agreement": {"margin": 0.05, "all methods": {"on_each_member's_sign": {"agree": 5, "disagree": 0}, "on_each_pair's_order": {"agree": 6, "disagree": 3, "too_close_to_tell": 1}}, "PBEsol against r²SCAN+rVV10": {"on_each_member's_sign": {"agree": 5, "disagree": 0}, "on_each_pair's_order": {"agree": 6, "disagree": 3, "too_close_to_tell": 1}, "mean_difference": 0.624, "mean_absolute_difference_as_percent_of_the_mean_size": 21.9, "mean_absolute_difference_in_changes_between_members_as_percent_of_their_mean_size": 116.1}, "rev-vdW-DF2 against r²SCAN+rVV10": {"on_each_member's_sign": {"agree": 5, "disagree": 0}, "on_each_pair's_order": {"agree": 6, "disagree": 3, "too_close_to_tell": 1}, "mean_difference": 0.3, "mean_absolute_difference_as_percent_of_the_mean_size": 14.1, "mean_absolute_difference_in_changes_between_members_as_percent_of_their_mean_size": 111.2}}}, {"quantity": "energy per atom over the bulk metal, in eV", "methods_and_checks": ["Slab DFT in our DFT code, on the lowest flat and heaped clusters that a search with learned potentials and DFT found. Each semilocal method relaxed those, and any hybrid's or VASP's values are single points. A positive binding is a gain. One that breaks or much stretches a bond of the slab counts as reacted, and is used only where no other was found, or where most clusters react. A cluster is heaped if an atom sits on top of others, or stands over 1.2 Å above one and clearly further from the slab, so an upright one counts. Any other is called flat, and can be tilted, puckered or even three-dimensional. Either may be a saddle. This method missed our own marks against measurements. In r²SCAN+rVV10, dimers' binding on metals had a median error of 47% (0.09 eV; always guessing the measured median gives 34%), too strong in 6 of 14, with the right sign in 10 of 11 changes over 0.1 eV. Lone atoms' binding, nearly all on metals, had a median error of 26% (0.53 eV; always guessing the measured median gives 15%), too strong in 21 of 26, with the right sign in 48 of 62 changes over 0.1 eV. Whether the flat cluster of six is the lower gave the observed wetting in 50 of 59 pairs, and wrongly said 'wets' in 9 and 'does not wet' in 0, while guessing that metals alone are wetted gets 50. No nitride, silica or passivated face was among these. The search can miss a form's lowest cluster, and the slab, its mesh or a sheet's cell can be too small. A search of twice the effort from another seed, on 25 random pairs whose surface mostly stays intact, ended over 0.1 eV lower for 8 of 129 structures and as much higher for 1 (by at most 1.2 eV, or 11% of that one's binding against free atoms). It found 6 forms that the first hadn't, and missed 3. With a denser mesh (and a metal one layer thicker) or a wider sheet, the binding per atom of 12 clusters of four against free atoms moved by at most 0.09 eV (2%). Heaped less flat moved by at most 0.11 eV (10% of its mean size), but for one case whose new search missed the lowest heap, by 2.0 eV."], "members": [{"member": "2 atoms", "note": "Its flat form's atoms differ in height by 1.5 Å, so that form isn't a level layer.", "r²SCAN+rVV10": 3.63, "PBEsol": 3.93, "rev-vdW-DF2": 3.64}, {"member": "3 atoms", "note": "Its flat form's atoms differ in height by 1.3 Å, so that form isn't a level layer.", "r²SCAN+rVV10": 3.12, "PBEsol": 3.51, "rev-vdW-DF2": 3.27}, {"member": "4 atoms", "note": "Its flat form's atoms differ in height by 1.4 Å, so that form isn't a level layer. Its own record lists doubts.", "r²SCAN+rVV10": 2.76, "PBEsol": 3.03, "rev-vdW-DF2": 2.84}, {"member": "5 atoms", "note": "Its flat form's atoms differ in height by 1.5 Å, so that form isn't a level layer. Its own record lists doubts.", "r²SCAN+rVV10": 2.64, "PBEsol": 2.78, "rev-vdW-DF2": 2.61}, {"member": "6 atoms", "note": "Its flat form's atoms differ in height by 1.6 Å, so that form isn't a level layer. Its own record lists doubts.", "r²SCAN+rVV10": 2.45, "PBEsol": 2.67, "rev-vdW-DF2": 2.5}], "agreement": {"margin": 0.04, "all methods": {"on_each_member's_sign": {"agree": 5, "disagree": 0}, "on_each_pair's_order": {"agree": 10, "disagree": 0}}, "PBEsol against r²SCAN+rVV10": {"on_each_member's_sign": {"agree": 5, "disagree": 0}, "on_each_pair's_order": {"agree": 10, "disagree": 0}, "mean_difference": 0.264, "mean_absolute_difference_as_percent_of_the_mean_size": 9.0, "mean_absolute_difference_in_changes_between_members_as_percent_of_their_mean_size": 20.4}, "rev-vdW-DF2 against r²SCAN+rVV10": {"on_each_member's_sign": {"agree": 5, "disagree": 0}, "on_each_pair's_order": {"agree": 10, "disagree": 0}, "mean_difference": 0.052, "mean_absolute_difference_as_percent_of_the_mean_size": 2.2, "mean_absolute_difference_in_changes_between_members_as_percent_of_their_mean_size": 15.1}}}, {"quantity": "heaped less flat, for the whole cluster (positive if flat is lower), in eV", "methods_and_checks": ["Slab DFT in our DFT code, on the lowest flat and heaped clusters that a search with learned potentials and DFT found. Each semilocal method relaxed those, and any hybrid's or VASP's values are single points. A positive binding is a gain. One that breaks or much stretches a bond of the slab counts as reacted, and is used only where no other was found, or where most clusters react. A cluster is heaped if an atom sits on top of others, or stands over 1.2 Å above one and clearly further from the slab, so an upright one counts. Any other is called flat, and can be tilted, puckered or even three-dimensional. Either may be a saddle. This method missed our own marks against measurements. In r²SCAN+rVV10, dimers' binding on metals had a median error of 47% (0.09 eV; always guessing the measured median gives 34%), too strong in 6 of 14, with the right sign in 10 of 11 changes over 0.1 eV. Lone atoms' binding, nearly all on metals, had a median error of 26% (0.53 eV; always guessing the measured median gives 15%), too strong in 21 of 26, with the right sign in 48 of 62 changes over 0.1 eV. Whether the flat cluster of six is the lower gave the observed wetting in 50 of 59 pairs, and wrongly said 'wets' in 9 and 'does not wet' in 0, while guessing that metals alone are wetted gets 50. No nitride, silica or passivated face was among these. The search can miss a form's lowest cluster, and the slab, its mesh or a sheet's cell can be too small. A search of twice the effort from another seed, on 25 random pairs whose surface mostly stays intact, ended over 0.1 eV lower for 8 of 129 structures and as much higher for 1 (by at most 1.2 eV, or 11% of that one's binding against free atoms). It found 6 forms that the first hadn't, and missed 3. With a denser mesh (and a metal one layer thicker) or a wider sheet, the binding per atom of 12 clusters of four against free atoms moved by at most 0.09 eV (2%). Heaped less flat moved by at most 0.11 eV (10% of its mean size), but for one case whose new search missed the lowest heap, by 2.0 eV."], "members": [{"member": "3 atoms", "note": "Its flat form's atoms differ in height by 1.3 Å, so that form isn't a level layer.", "r²SCAN+rVV10": 0.23, "PBEsol": 0.33, "rev-vdW-DF2": 0.23}, {"member": "4 atoms", "note": "Its flat form's atoms differ in height by 1.4 Å, so that form isn't a level layer. Its own record lists doubts.", "r²SCAN+rVV10": 0.62, "PBEsol": 1.15, "rev-vdW-DF2": 0.98, "HSE06+D3(BJ)": 0.96}, {"member": "5 atoms", "note": "Its flat form's atoms differ in height by 1.5 Å, so that form isn't a level layer. Its own record lists doubts.", "r²SCAN+rVV10": 0.25, "PBEsol": -0.37, "rev-vdW-DF2": -0.32}, {"member": "6 atoms", "note": "Its flat form's atoms differ in height by 1.6 Å, so that form isn't a level layer. Its own record lists doubts.", "r²SCAN+rVV10": 0.55, "PBEsol": 0.34, "rev-vdW-DF2": 0.31, "HSE06+D3(BJ)": 0.79}], "agreement": {"margin": 0.05, "all methods": {"on_each_member's_sign": {"agree": 3, "disagree": 1}, "on_each_pair's_order": {"agree": 4, "disagree": 0, "too_close_to_tell": 2}}, "PBEsol against r²SCAN+rVV10": {"on_each_member's_sign": {"agree": 3, "disagree": 1}, "on_each_pair's_order": {"agree": 4, "disagree": 0, "too_close_to_tell": 2}, "mean_difference": -0.05, "mean_absolute_difference_as_percent_of_the_mean_size": 88.5, "mean_absolute_difference_in_changes_between_members_as_percent_of_their_mean_size": 255.8}, "rev-vdW-DF2 against r²SCAN+rVV10": {"on_each_member's_sign": {"agree": 3, "disagree": 1}, "on_each_pair's_order": {"agree": 5, "disagree": 0, "too_close_to_tell": 1}, "mean_difference": -0.113, "mean_absolute_difference_as_percent_of_the_mean_size": 70.9, "mean_absolute_difference_in_changes_between_members_as_percent_of_their_mean_size": 206.1}, "HSE06+D3(BJ) against r²SCAN+rVV10": {"on_each_member's_sign": {"agree": 2, "disagree": 0}, "on_each_pair's_order": {"agree": 1, "disagree": 0}, "mean_difference": 0.29, "mean_absolute_difference_as_percent_of_the_mean_size": 49.6, "mean_absolute_difference_in_changes_between_members_as_percent_of_their_mean_size": 142.9}}}]}